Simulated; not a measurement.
{"formula": "FrY5S8", "space_group": "C2/m", "property": "orbital make-up of the electronic states", "method": {"name": "r²SCAN+rVV10, with Löwdin's projections of the states", "program": "our DFT code", "known_error": "In our tests on 61 crystals, our DFT code and VASP agreed within 0.05 eV on a centre and 1 point on a share nine times in ten, but another choice of orbitals often changes a share by 10 to 60% of itself, and typically moves a centre by 0.1 eV, or by 0.3 for an early metal's d and 0.7 for a metal's p."}, "notes": ["Our DFT code projects the states on free atoms' orbitals, made orthogonal by Löwdin's method, and our own script averages over energy, so counts and shares are approximate.", "A shell's centre is the mean energy of the middle 80% of its filled states, over all its element's atoms, and its marks are the means around their 10% and 90% points. Its count includes its share of the bonds, so a formally empty shell has one too.", "Energies are from the valence-band top, and states are counted down to −17 eV. A shell may have gaps between its marks, so its centre is a mean and needn't be a level. Weight in a distant band can pull a mark far out, and the centre too.", "The shares of the highest filled and the lowest empty state are means over any states that are degenerate with them. Those within 0.3 eV can differ, since a flatter band nearby can outweigh that state.", "The rest of the states lies in shells that aren't named, such as most elements' outer s, or in no orbital, as between the atoms. Most metals' empty p shells aren't projected on, so their neighbours' counts and shares take in part of that weight.", "The d shell of Y is wide enough to take in part of the neighbours' states, so its weight in the filled states can be too high.", "The values leave out spin–orbit coupling.", "The remaining notes are on the crystal's structure and ground state.", "Nearly all the compounds of Fr from which the hull is built are copies of like elements' compounds, so a missing competing phase is likelier than usual.", "The gap in r²SCAN+rVV10 is typically 20 to 30% too narrow, by our tests."], "structure": {"cell": {"a": 20.298, "b": 3.988, "c": 9.646, "beta": 103.56}, "sites": [["Fr", "2a", 0, 0, 0], ["Y", "2d", 0, 0.5, 0.5], ["Y", "4i", 0.1568, 0, 0.4491], ["Y", "4i", 0.2015, 0, 0.8408], ["S", "4i", 0.078, 0, 0.6459], ["S", "4i", 0.2725, 0, 0.3546], ["S", "4i", 0.3293, 0, 0.0032], ["S", "4i", 0.4169, 0, 0.6866]], "relaxed_in": "r²SCAN+rVV10", "starting_structure": "a guess, made by putting other elements into another crystal's structure, with its cell estimated from like compounds, by learned potentials and a fit to DFT's volumes"}, "values": {"filled_shells": {"Y 4d": {"electrons_per_atom": 1.7, "centre_eV": null, "lower_mark_eV": null, "upper_mark_eV": -0.9}, "S 3p": {"electrons_per_atom": 4.8, "centre_eV": -1.48, "lower_mark_eV": -2.8, "upper_mark_eV": -0.4}}, "shares_within_0.3_eV_of_the_valence_band_top_percent": {"S 3p": 93, "Y 4d": 5, "the rest": 2}, "shares_within_0.3_eV_of_the_conduction_band_bottom_percent": {"Y 4d": 79, "S 3p": 11, "the rest": 10}, "shares_of_the_highest_filled_state_percent": {"S 3p": 98, "Y 4d": 1, "the rest": 2}, "shares_of_the_lowest_empty_state_percent": {"Y 4d": 74, "S 3p": 12, "the rest": 14}}, "ground_state": {"method": "r²SCAN+rVV10", "program": "our DFT code", "energy_above_hull_meV_per_atom": 4, "magnetic_order": "none"}, "notes_on_the_results": {"notes": ["Part of Y 4d lies far down, among the s bands, which pull its lower mark down to −11.1 eV, and can pull its centre too, which comes out at −2.81 eV, so neither is given as a value."]}, "run_times": {"this_property": ["Our DFT code, r²SCAN+rVV10 single point with density of states (14 atoms, 147 k-points, 1,176-point k-mesh for the density of states): 92 s on 16 vCPUs (Intel Xeon)."]}}